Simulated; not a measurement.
{"material": "Ia-3 Pr₂O₃(110) on P-4m2 AlInP₂(112) [zincblende (110)]", "family": "junctions of semiconductors and insulators", "design": {"substrate": "AlInP2", "film": "Pr2O3 Ia-3", "fit": 1}, "method": "One abrupt interface between two stoichiometric slabs in vacuum, at 0 K, with the film strained to the substrate. Indices are on the axes of each space group's standard setting. Each crystal was relaxed beforehand in r²SCAN+rVV10 in VASP. The learned potential PET-MAD ranked its faces and endings, and with D3 chose the arrangement, and but for magnetic metals and some other magnets set the film's thinning and inner displacements and each slab's far face, which DFT holds as they are. r²SCAN+rVV10 in our DFT code (PAW, 480 eV, dipole correction) relaxed up to 6 Å on each side of the interface, and the same atoms of each slab alone, for up to three pairs of endings. The values are those of the pair with the highest work of separation less the cost of its two cuts, which is the potential's less what the bare slabs gain in DFT. Band edges are those of the unstrained bulk crystals in HSE06, plus any spin–orbit shift from r²SCAN in VASP, lined up by the atoms' potentials in each slab's middle, and followed to the interface along any field there.", "check_against_measurements": {"summary": "The valence offsets were compared with published measurements on 103 pairs, whatever face was measured, and the conduction offsets on 40, many of them derived from measured gaps. They were 0.91 and 0.93 eV off (root mean square). Half of the valence offsets were within 0.38 eV, but 19 missed by over 1 eV, and the worst by 3.9 eV. Sorted afterwards, those with a face that is said to be made neutral by a partly filled plane, or with a warning of a field, did no better than predicting no change, and those with a gap of over 6 eV were about 1.2 eV off. The work and the dipole are unchecked. About a fifth of the library was added after this comparison: most of its magnets, ordered alloys and semimetals, every crystal of over 24 atoms, and those with Pr, Nd or a noble gas.", "properties": {"valence offset": {"bar": "missed, with a mean error in a change of 0.92 eV, against a bar of 0.35 and 1.76 for predicting no change", "least_change_taken_as_resolved": "0.95 eV"}, "conduction offset": {"bar": "missed, with a mean error in a change of 0.70 eV, against a bar of 0.35 and 1.42 for predicting no change", "least_change_taken_as_resolved": "0.95 eV"}}}, "warnings": ["The 4f electrons of Pr are held in the core, as for a trivalent atom, by pslibrary's PAW files with an added f projector that was set by agreement with VASP.", "AlInP₂ is a small ordered cell, which stands for a crystal whose mixed atoms are usually disordered. Its gap and band edges may differ from a random one's by a few tenths of an eV.", "Only those faces of Pr₂O₃ that have small cells were tried, so it may have one of lower energy.", "In real Pr₂O₃, 4f levels can lie inside this gap, which may then be narrower by over 1 eV, with a higher valence edge, and neither code has them.", "Nothing tests how far the two crystals would react in time, or whether this interface could be grown. Other faces, endings or oxygen contents can give very different values."], "substrate": {"formula": "AlInP2", "space_group": "P-4m2", "lattice_lengths_A": [4.0, 4.0, 5.688], "face": "(112)", "cells_in_the_ending": 1, "outer_planes_before_relaxing": "AlInP₂, AlInP₂ at 2.1 Å", "on_the_relaxed_bare_face": "each element's outermost atom lies at a depth of 0.0 Å for P, 0.7 Å for In and 0.8 Å for Al", "hse06_gap_eV": 2.19, "r2scan_rvv10_gap_without_spin_orbit_coupling_eV": 1.84, "spin_orbit_coupling_included": true, "bare_ionisation_energy_eV": 5.84, "bare_electron_affinity_eV": 3.65}, "film": {"formula": "Pr2O3", "space_group": "Ia-3", "lattice_lengths_A": [11.216, 11.216, 11.216], "face": "(110)", "cells_in_the_ending": 1, "outer_planes_before_relaxing": "Pr₃O₃, PrO₃ at 0.4 Å, PrO₃ at 2.0 Å, Pr₃O₂ at 2.3 Å", "on_the_relaxed_bare_face": "each element's outermost atom lies at a depth of 0.0 Å for O and 0.0 Å for Pr", "note": "The lattice lengths are the unstrained crystal's, and the bare levels the strained film's.", "hse06_gap_eV": 5.04, "r2scan_rvv10_gap_without_spin_orbit_coupling_eV": 4.01, "spin_orbit_coupling_included": true, "bare_ionisation_energy_eV": 5.4, "bare_electron_affinity_eV": 0.36}, "fit": "1 cell of Pr₂O₃(110) on 2 of AlInP₂(112), with [1-1-1] along [20-1], in 90.7 Å² and 172 atoms; the film is strained by +1.1% and +0.9% in the plane and −1.0% along its normal", "values": {"valence_offset_eV": -2.31, "conduction_offset_eV": 0.54, "work_of_separation_J_per_m2": 1.75, "shortest_distance_across_A": 1.77, "interface_dipole_eV": -2.75, "alignment": "straddling (type I), with the lower conduction edge in AlInP₂ and the higher valence edge in AlInP₂"}, "standard_errors": {}, "definitions": {"valence_offset_eV": "The film's valence edge less the substrate's.", "conduction_offset_eV": "The film's conduction edge less the substrate's.", "work_of_separation_J_per_m2": "The energy to part the interface into two relaxed slabs, with the film still strained.", "shortest_distance_across_A": "The shortest distance between an atom of the substrate and one of the film.", "interface_dipole_eV": "How far joining raises the film's levels against the substrate's, from where a common vacuum level puts them."}, "search": ["the learned potential PET-MAD, with D3's dispersion, relaxed 64 placings of 2 pairs of endings, and has a work of separation of 1.61 J/m² for this one", "AlInP₂ ends, before relaxing and in one cell of its face, in AlInP₂, AlInP₂ at 2.1 Å", "Pr₂O₃ ends, before relaxing and in one cell of its face, in Pr₃O₃, PrO₃ at 0.4 Å, PrO₃ at 2.0 Å, Pr₃O₂ at 2.3 Å", "AlInP₂'s indices are on its ordered cell's axes, and its (112) is the (110) face of its parent zincblende", "the potential has no spin, and was given La in place of Pr"], "other_endings": ["in the same DFT with Pr₂O₃ ending in PrO₃, Pr₃O₂ at 0.4 Å, O at 0.6 Å, Pr₃O₃ at 2.2 Å, which ranks 0.10 J/m² behind: valence offset −1.96 eV, conduction offset +0.90 eV, dipole −2.21 eV and work of separation 1.65 J/m², with a bare ionisation energy of 5.58 eV for Pr₂O₃ and O–Al nearest across (its joined cell's furthest atom, of In, moved 0.62 Å)"], "bonding": "shortest distance across 1.77 Å (O–Al, the film's atom first); contacts within 1.17 times their covalent radii and 0.7 Å of both atoms' shortest: O–Al 2.2 per nm² at 1.77–1.79 Å, O–In 2.2 per nm² at 2.12–2.24 Å, Pr–P 5.5 per nm² at 2.85–3.62 Å", "structure": {"cell_A": [[5.656, 8.022, 0.0], [-5.656, 8.022, 0.0], [0.0, 0.0, 50.4]], "symbols": "P In Al P P In Al P P In Al P P In Al P P In Al P P In Al P P In Al P P In Al P P In Al P P In Al P P In Al P P In Al P P In Al P P In Al P P In Al P P In Al P P In Al P P In Al P O Pr O O Pr Pr O O Pr O Pr O O O Pr Pr O O O Pr O Pr O O Pr Pr O O Pr O Pr O O O Pr Pr O O O Pr O Pr O O Pr Pr O O Pr O Pr O O O Pr Pr O O O Pr O Pr O O Pr Pr O O Pr O Pr O O O Pr Pr O O O Pr O Pr O O Pr Pr O O Pr O Pr O O O Pr Pr O O O Pr", "substrate_atoms": 72, "positions_from_the_learned_potential_A": [[-1.48, 13.87, 7.08], [-0.39, 7.99, 7.76], [-0.42, 11.93, 7.81], [-1.68, 10.06, 7.24], [1.39, 3.85, 9.28], [2.83, 5.94, 9.26], [-2.84, 9.97, 9.31], [-4.23, 8.04, 9.48], [-1.43, 9.88, 11.26], [-0.03, 3.96, 11.4], [-0.02, 7.96, 11.39], [4.2, 6.05, 11.43], [1.41, 7.88, 13.28], [-2.83, 9.97, 13.37], [2.83, 5.96, 13.37], [1.41, 4.05, 13.46], [-1.41, 13.9, 15.29], [-0.0, 7.98, 15.38], [-0.0, 3.97, 15.38], [-1.41, 10.07, 15.47], [1.41, 3.89, 17.29], [2.83, 5.98, 17.38], [-2.83, 9.99, 17.38], [-4.24, 8.08, 17.47], [-1.41, 9.9, 19.28], [-0.01, 3.97, 19.38], [0.01, 8.0, 19.38], [-1.37, 14.09, 19.43], [1.45, 7.95, 21.3], [-2.84, 9.99, 21.34], [2.83, 6.01, 21.28], [1.45, 4.09, 21.42], [4.02, 5.89, 23.26], [5.47, 7.89, 23.29], [0.06, 4.09, 23.34], [-1.49, 10.03, 23.46], [-1.48, 5.84, 7.08], [5.26, 7.99, 7.76], [-0.42, 3.91, 7.81], [3.98, 10.06, 7.24], [1.39, 11.87, 9.28], [-2.83, 5.94, 9.26], [2.82, 9.97, 9.31], [1.42, 8.04, 9.48], [4.22, 9.88, 11.26], [-0.03, 11.98, 11.4], [-0.02, 15.98, 11.39], [-1.46, 6.05, 11.43], [-4.24, 7.88, 13.28], [2.83, 9.97, 13.37], [-2.83, 5.96, 13.37], [1.41, 12.07, 13.46], [-1.41, 5.88, 15.29], [-0.0, 16.0, 15.38], [-0.0, 11.99, 15.38], [-1.41, 2.05, 15.47], [1.41, 11.91, 17.29], [-2.83, 5.98, 17.38], [2.83, 9.99, 17.38], [1.41, 8.08, 17.47], [4.23, 9.9, 19.3], [0.03, 11.98, 19.44], [0.01, 16.02, 19.39], [-1.41, 6.07, 19.47], [-4.24, 7.87, 21.32], [2.93, 10.05, 21.46], [-2.86, 5.93, 21.35], [1.37, 12.06, 21.64], [-1.52, 5.82, 23.27], [-0.22, 7.91, 23.18], [-0.31, 12.04, 23.45], [-1.23, 2.12, 23.52], [0.77, 6.14, 43.32], [-0.53, 11.74, 43.26], [0.95, 9.95, 43.25], [0.19, 2.15, 43.11], [-0.55, 8.02, 43.05], [5.08, 8.06, 43.05], [-1.48, 13.91, 43.03], [-2.11, 6.28, 42.78], [-0.61, 4.35, 42.87], [-1.95, 10.12, 42.71], [2.28, 6.2, 41.53], [-4.75, 7.84, 41.37], [0.54, 12.11, 41.28], [3.64, 8.31, 41.32], [1.94, 10.05, 41.15], [-3.78, 10.08, 41.25], [-2.07, 3.77, 41.05], [0.57, 7.95, 41.02], [0.92, 4.26, 41.05], [-3.42, 5.83, 40.94], [-2.1, 10.13, 39.46], [5.03, 7.82, 39.35], [3.45, 5.88, 39.39], [-1.77, 6.19, 39.24], [-0.62, 4.05, 39.16], [-0.64, 12.05, 39.15], [0.51, 1.9, 39.1], [0.93, 10.2, 38.95], [-0.64, 8.28, 38.96], [0.81, 14.02, 38.86], [-3.45, 10.3, 37.39], [-2.25, 3.82, 37.34], [3.85, 8.14, 37.32], [0.81, 4.35, 37.22], [2.51, 6.03, 37.16], [-3.13, 6.03, 37.17], [0.81, 7.73, 37.11], [-1.8, 11.98, 37.01], [-2.24, 8.28, 37.0], [2.17, 9.81, 36.94], [0.82, 14.16, 35.52], [-0.67, 3.79, 35.44], [0.92, 1.87, 35.42], [0.49, 10.22, 35.31], [5.02, 8.06, 35.21], [-0.64, 8.05, 35.21], [-1.78, 5.89, 35.1], [3.45, 6.22, 34.99], [-0.61, 12.32, 34.97], [3.56, 9.98, 34.89], [-3.45, 6.31, 33.47], [0.95, 7.84, 33.41], [0.52, 4.14, 33.4], [-2.09, 8.38, 33.3], [-3.79, 10.09, 33.25], [1.85, 10.09, 33.24], [-2.09, 11.77, 33.19], [-5.13, 7.97, 33.1], [0.97, 12.3, 33.07], [2.17, 5.82, 33.02], [3.57, 10.14, 31.59], [-0.65, 7.82, 31.5], [-2.21, 5.89, 31.49], [3.88, 6.2, 31.39], [-0.64, 12.07, 31.28], [-0.64, 4.05, 31.28], [0.49, 9.92, 31.17], [0.93, 2.21, 31.07], [5.02, 8.29, 31.06], [0.81, 5.98, 30.97], [2.18, 10.28, 29.43], [-2.2, 11.83, 29.42], [-1.81, 8.15, 29.43], [0.79, 12.35, 29.29], [-3.18, 6.05, 29.32], [2.5, 6.04, 29.3], [-4.84, 7.76, 29.24], [-1.77, 3.98, 29.16], [3.43, 8.24, 29.16], [-3.48, 9.82, 29.09], [0.77, 6.06, 27.59], [-0.68, 11.79, 27.47], [0.8, 9.89, 27.5], [0.52, 2.16, 27.32], [-0.68, 8.03, 27.26], [4.97, 8.01, 27.29], [3.9, 5.84, 27.25], [-2.34, 6.34, 27.1], [-0.73, 4.21, 27.07], [-2.21, 9.98, 26.97], [2.18, 6.26, 25.61], [-4.76, 7.82, 25.25], [0.38, 12.1, 25.09], [3.19, 8.31, 25.99], [1.87, 9.97, 25.29], [-3.84, 9.99, 25.35], [2.93, 11.77, 26.18], [0.56, 7.89, 25.17], [0.92, 4.16, 24.91], [-3.59, 5.72, 25.29]], "relaxed_positions_A": [[-1.48, 13.87, 7.08], [-0.39, 7.99, 7.76], [-0.42, 11.93, 7.81], [-1.68, 10.06, 7.24], [1.39, 3.85, 9.28], [2.83, 5.94, 9.26], [-2.84, 9.97, 9.31], [-4.23, 8.04, 9.48], [-1.43, 9.88, 11.26], [-0.03, 3.96, 11.4], [-0.02, 7.96, 11.39], [4.2, 6.05, 11.43], [1.41, 7.88, 13.28], [-2.83, 9.97, 13.37], [2.83, 5.96, 13.37], [1.41, 4.05, 13.46], [-1.41, 13.9, 15.29], [0.0, 7.98, 15.38], [0.0, 3.97, 15.38], [-1.41, 10.07, 15.47], [1.41, 3.89, 17.29], [2.83, 5.98, 17.38], [-2.83, 9.99, 17.38], [-4.24, 8.08, 17.47], [-1.42, 9.9, 19.28], [-0.02, 3.97, 19.38], [0.0, 8.0, 19.39], [-1.39, 14.09, 19.45], [1.43, 7.95, 21.32], [-2.86, 9.99, 21.34], [2.81, 6.01, 21.31], [1.42, 4.1, 21.45], [3.99, 5.88, 23.31], [5.44, 7.9, 23.35], [0.03, 4.08, 23.38], [-1.53, 10.05, 23.47], [-1.48, 5.84, 7.08], [5.26, 7.99, 7.76], [-0.42, 3.91, 7.81], [3.98, 10.06, 7.24], [1.39, 11.87, 9.28], [-2.83, 5.94, 9.26], [2.82, 9.97, 9.31], [1.42, 8.04, 9.48], [4.22, 9.88, 11.26], [-0.03, 11.98, 11.4], [-0.02, 15.98, 11.39], [-1.46, 6.05, 11.43], [-4.24, 7.88, 13.28], [2.83, 9.97, 13.37], [-2.83, 5.96, 13.37], [1.41, 12.07, 13.46], [-1.41, 5.88, 15.29], [0.0, 16.0, 15.38], [0.0, 11.99, 15.38], [-1.41, 2.05, 15.47], [1.41, 11.91, 17.29], [-2.83, 5.98, 17.38], [2.83, 9.99, 17.38], [1.41, 8.08, 17.47], [4.23, 9.9, 19.3], [0.02, 11.98, 19.44], [0.01, 16.01, 19.4], [-1.42, 6.07, 19.48], [-4.27, 7.87, 21.35], [2.91, 10.05, 21.44], [-2.89, 5.93, 21.35], [1.34, 12.06, 21.64], [-1.55, 5.82, 23.28], [-0.26, 7.93, 23.21], [-0.31, 12.03, 23.48], [-1.28, 2.13, 23.52], [0.83, 6.15, 43.27], [-0.47, 11.75, 43.21], [1.01, 9.96, 43.2], [0.25, 2.15, 43.06], [-0.49, 8.03, 43.0], [5.14, 8.06, 43.0], [-1.42, 13.91, 42.98], [-2.05, 6.29, 42.73], [-0.55, 4.36, 42.82], [-1.88, 10.13, 42.66], [2.34, 6.21, 41.48], [-4.68, 7.85, 41.32], [0.6, 12.11, 41.23], [3.7, 8.32, 41.27], [2.0, 10.05, 41.1], [-3.72, 10.09, 41.2], [-2.01, 3.78, 41.0], [0.63, 7.96, 40.97], [0.98, 4.27, 41.0], [-3.36, 5.84, 40.89], [-2.04, 10.14, 39.41], [5.09, 7.82, 39.3], [3.51, 5.89, 39.34], [-1.71, 6.2, 39.19], [-0.55, 4.05, 39.11], [-0.57, 12.06, 39.1], [0.58, 1.9, 39.05], [0.99, 10.21, 38.9], [-0.58, 8.29, 38.91], [0.87, 14.03, 38.81], [-3.39, 10.3, 37.34], [-2.19, 3.83, 37.29], [3.91, 8.15, 37.27], [0.87, 4.36, 37.17], [2.57, 6.03, 37.11], [-3.07, 6.04, 37.12], [0.87, 7.74, 37.06], [-1.74, 11.99, 36.96], [-2.18, 8.28, 36.95], [2.23, 9.82, 36.89], [0.88, 14.17, 35.47], [-0.61, 3.8, 35.39], [0.98, 1.88, 35.37], [0.55, 10.23, 35.26], [5.08, 8.07, 35.16], [-0.58, 8.06, 35.16], [-1.72, 5.9, 35.05], [3.52, 6.23, 34.94], [-0.55, 12.33, 34.93], [3.62, 9.99, 34.85], [-3.39, 6.31, 33.42], [1.01, 7.85, 33.36], [0.58, 4.15, 33.35], [-2.03, 8.39, 33.25], [-3.72, 10.1, 33.2], [1.91, 10.09, 33.19], [-2.03, 11.77, 33.14], [-5.07, 7.98, 33.05], [1.03, 12.3, 33.03], [2.23, 5.83, 32.97], [3.63, 10.15, 31.54], [-0.59, 7.83, 31.45], [-2.15, 5.89, 31.44], [3.94, 6.21, 31.34], [-0.58, 12.08, 31.23], [-0.58, 4.05, 31.23], [0.55, 9.93, 31.12], [0.99, 2.22, 31.02], [5.08, 8.3, 31.01], [0.87, 5.99, 30.92], [2.25, 10.32, 29.42], [-2.16, 11.82, 29.4], [-1.75, 8.16, 29.41], [0.85, 12.39, 29.27], [-3.1, 6.05, 29.29], [2.59, 6.05, 29.28], [-4.78, 7.74, 29.23], [-1.7, 3.99, 29.14], [3.47, 8.26, 29.13], [-3.43, 9.8, 29.05], [0.82, 6.08, 27.6], [-0.64, 11.77, 27.48], [0.85, 9.88, 27.52], [0.54, 2.17, 27.35], [-0.62, 8.04, 27.26], [5.02, 8.0, 27.29], [3.96, 5.83, 27.23], [-2.27, 6.35, 27.08], [-0.68, 4.23, 27.07], [-2.16, 9.97, 26.96], [2.22, 6.29, 25.64], [-4.75, 7.83, 25.28], [0.4, 12.08, 25.1], [3.24, 8.31, 25.98], [1.9, 9.98, 25.32], [-3.83, 10.0, 25.37], [2.95, 11.78, 26.25], [0.57, 7.9, 25.17], [0.91, 4.16, 24.94], [-3.55, 5.71, 25.32]], "largest_force_eV_per_A": 0.038}, "run_times": ["structure search with the learned potential PET-MAD and D3 (172 atoms): 410 s on 16 vCPUs (Intel Xeon).", "r²SCAN+rVV10 potentials and edges of a bulk crystal in our DFT code, 2 runs (4 to 40 atoms): 5 to 12 s each on 16 vCPUs (AMD EPYC).", "HSE06 band edges of a bulk crystal in our DFT code (4 atoms): 7 s on 16 vCPUs (AMD EPYC).", "HSE06 band edges of a bulk crystal in our DFT code (40 atoms): 119 s on 60 vCPUs (AMD EPYC).", "r²SCAN+rVV10 relaxation of a slab in our DFT code, 5 runs (72 to 172 atoms): 59 to 831 s each on 16 vCPUs (AMD EPYC).", "r²SCAN+rVV10 single point of a slab in our DFT code, 5 runs (72 to 172 atoms): 28 to 199 s each on 16 vCPUs (AMD EPYC)."]}